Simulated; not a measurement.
{"series": "Adsorption of fluorinating gases on AlN(0001), with NH₂ on three in four of the top Al atoms and NH₃ on the rest", "what_changes": "the gas", "about": "These values are gathered from the members' own records, and the series may have further members that aren't given here. A pair of members is compared in the methods that have both. The methods disagree on it if two put it in opposite orders, each by more than any stated margin, and it's otherwise too close to tell if one is within that margin. Signs are counted likewise. A percentage is null where the mean size is within the margin. Agreement between methods doesn't show that they're right.", "quantities": [{"quantity": "adsorption energy, in eV", "methods_and_checks": ["Plane-wave PAW DFT, with one adsorbate in a periodic slab's cell. A learned potential proposed the poses, r²SCAN+rVV10 relaxed the best, and the other functionals took its lowest structure, which they relaxed again on metals and left as it was elsewhere, so another form may be lower in them. Each value is for the lowest structure found in which the adsorbate stays whole, counted from the clean slab and the free adsorbate, and is negative for binding. A member that reacted in every start, or in effect in its lowest structure, is missing. Reactions weren't searched for and no barrier was calculated, so a member with no remark on a lower product may be only metastable too. Members can also differ in their cell, as each one's coverage shows, and unlike surfaces in their slab's thickness and in how fully they're ended."], "members": [{"member": "HF", "note": "1.0 per nm²; hydrogen-bonded; the search also met a lower product of a reaction, at -1.66 eV in r²SCAN+rVV10; its class is unchecked against measurements", "r²SCAN+rVV10": -0.48, "rev-vdW-DF2": -0.4, "RPBE-D3": -0.4, "HSE06-D3": -0.41, "ωB97M-V": -0.34}, {"member": "NF3", "note": "1.0 per nm²; no bond to the surface; its class is unchecked against measurements", "r²SCAN+rVV10": -0.2, "rev-vdW-DF2": -0.14, "RPBE-D3": -0.11, "HSE06-D3": -0.13, "ωB97M-V": -0.19}, {"member": "SF6", "note": "1.0 per nm²; no bond to the surface; its class is unchecked against measurements", "r²SCAN+rVV10": -0.26, "rev-vdW-DF2": -0.19, "RPBE-D3": -0.2, "HSE06-D3": -0.21, "ωB97M-V": -0.25}, {"member": "ClF3", "note": "1.0 per nm²; Cl partly bonded to the surface's N at 2.30 Å, hydrogen-bonded; the search also met a lower product of a reaction, at -3.58 eV in r²SCAN+rVV10; its class is unchecked against measurements", "r²SCAN+rVV10": -0.98, "rev-vdW-DF2": -0.98, "RPBE-D3": -0.91, "HSE06-D3": -0.64, "ωB97M-V": -0.43}, {"member": "XeF2", "note": "1.0 per nm²; no bond to the surface; the search also met a lower product of a reaction, at -4.42 eV in r²SCAN+rVV10; its class is unchecked against measurements", "r²SCAN+rVV10": -0.33, "rev-vdW-DF2": -0.26, "RPBE-D3": -0.29, "HSE06-D3": -0.32, "ωB97M-V": -0.33}], "agreement": {"margin": 0.05, "all methods": {"on_each_member's_sign": {"agree": 5, "disagree": 0}, "on_each_pair's_order": {"agree": 8, "disagree": 0, "too_close_to_tell": 2}}, "rev-vdW-DF2 against r²SCAN+rVV10": {"on_each_member's_sign": {"agree": 5, "disagree": 0}, "on_each_pair's_order": {"agree": 9, "disagree": 0, "too_close_to_tell": 1}, "mean_difference": 0.056, "mean_absolute_difference_as_percent_of_the_mean_size": 12.4, "mean_absolute_difference_in_changes_between_members_as_percent_of_their_mean_size": 9.6}, "RPBE-D3 against r²SCAN+rVV10": {"on_each_member's_sign": {"agree": 5, "disagree": 0}, "on_each_pair's_order": {"agree": 10, "disagree": 0}, "mean_difference": 0.068, "mean_absolute_difference_as_percent_of_the_mean_size": 15.1, "mean_absolute_difference_in_changes_between_members_as_percent_of_their_mean_size": 6.7}, "HSE06-D3 against r²SCAN+rVV10": {"on_each_member's_sign": {"agree": 5, "disagree": 0}, "on_each_pair's_order": {"agree": 10, "disagree": 0}, "mean_difference": 0.108, "mean_absolute_difference_as_percent_of_the_mean_size": 24.0, "mean_absolute_difference_in_changes_between_members_as_percent_of_their_mean_size": 38.2}, "ωB97M-V against r²SCAN+rVV10": {"on_each_member's_sign": {"agree": 5, "disagree": 0}, "on_each_pair's_order": {"agree": 9, "disagree": 0, "too_close_to_tell": 1}, "mean_difference": 0.142, "mean_absolute_difference_as_percent_of_the_mean_size": 31.6, "mean_absolute_difference_in_changes_between_members_as_percent_of_their_mean_size": 69.1}}}]}